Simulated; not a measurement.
{"series": "Wet etching of [GeF₅–F]²⁻, with 3 further water molecules", "what_changes": "the etchant", "about": "These values are gathered from the members' own records, and the series may have further members that aren't given here. A pair of members is compared in the methods that have both. The methods disagree on it if two put it in opposite orders, each by more than any stated margin, and it's otherwise too close to tell if one is within that margin. Signs are counted likewise. A percentage is null where the mean size is within the margin. Agreement between methods doesn't show that they're right.", "quantities": [{"quantity": "the free-energy barrier at 25 °C, in kJ/mol, as the largest rise from the separate reactants, their complex or an intermediate", "methods_and_checks": ["Each cluster is a free molecule, whose name gives the bond that breaks after a dash, or as atoms 1 and 2 of its SMILES, and one step's rate isn't a film's etch rate. The functionals' values are def2-TZVPD single points by PySCF 2.15.1, in SMD water unless another continuum is named, on B3LYP-D4's structures, which a learned potential proposed, and with B3LYP-D4's vibrations. Any CCSD(T) is Psi4 1.11's DLPNO, with MP2's correction to the basis limit and ωB97M-V's solvation. The separate reactants are the cluster alone, and the etchant with its waters, each at 1 mol/L but for water, which is pure. Every method's barrier is along the path whose top is the lowest found by ωB97M-V, though it may start from a minimum beside that path, and every method's highest free energy is on that same path, which needn't be the lowest by the other methods. These calculations missed their check against measurements. ωB97M-V's barriers are 13 kJ/mol (17%) off on average for molecules in water, and order 49 of 53 clearly different pairs rightly, but its differences are about as far off as the measured ones are large. Against films' etch rates it's 27 kJ/mol (30%) off for Si, Ge and their compounds, and 44 (54%) too low for metals' oxides. It orders only 24 of 35 clear pairs of films rightly, and wrongly makes nitride faster than silica in dilute HF, and Ge slower than Si in H₂O₂.", {"for": ["OH⁻", "H₃O⁺ (hydrolysis)", "water, helped by HF"], "about": "Water's own path also runs in such a bath, so a barrier above water's doesn't mean that this etchant slows the step."}], "members": [{"member": "water", "note": "Dissociative. Its record lists a doubt.", "ωB97M-V": 93.8, "PBE0-D3(BJ)": 87.6, "r²SCAN-D4": 85.3, "LC-ωPBE-D3(BJ)": 96.0, "ωB97M-V in C-PCM": 99.8}, {"member": "OH⁻", "note": "Dissociative. Its record lists a doubt.", "ωB97M-V": 142.7, "PBE0-D3(BJ)": 137.7, "r²SCAN-D4": 137.2, "LC-ωPBE-D3(BJ)": 145.8, "ωB97M-V in C-PCM": 156.3}, {"member": "H₃O⁺ (hydrolysis)", "note": "Dissociative. Its record lists a doubt.", "ωB97M-V": 67.3, "PBE0-D3(BJ)": 59.8, "r²SCAN-D4": 68.1, "LC-ωPBE-D3(BJ)": 71.0, "ωB97M-V in C-PCM": 53.3}, {"member": "water, helped by HF", "note": "Dissociative. Its record lists a doubt.", "ωB97M-V": 82.6, "PBE0-D3(BJ)": 79.0, "r²SCAN-D4": 76.9, "LC-ωPBE-D3(BJ)": 87.4, "ωB97M-V in C-PCM": 88.3}], "agreement": {"margin": 4.0, "all methods": {"on_each_member's_sign": {"agree": 4, "disagree": 0}, "on_each_pair's_order": {"agree": 6, "disagree": 0}}, "PBE0-D3(BJ) against ωB97M-V": {"on_each_member's_sign": {"agree": 4, "disagree": 0}, "on_each_pair's_order": {"agree": 6, "disagree": 0}, "mean_difference": -5.57, "mean_absolute_difference_as_percent_of_the_mean_size": 5.8, "mean_absolute_difference_in_changes_between_members_as_percent_of_their_mean_size": 5.4}, "r²SCAN-D4 against ωB97M-V": {"on_each_member's_sign": {"agree": 4, "disagree": 0}, "on_each_pair's_order": {"agree": 6, "disagree": 0}, "mean_difference": -4.72, "mean_absolute_difference_as_percent_of_the_mean_size": 5.3, "mean_absolute_difference_in_changes_between_members_as_percent_of_their_mean_size": 11.8}, "LC-ωPBE-D3(BJ) against ωB97M-V": {"on_each_member's_sign": {"agree": 4, "disagree": 0}, "on_each_pair's_order": {"agree": 6, "disagree": 0}, "mean_difference": 3.45, "mean_absolute_difference_as_percent_of_the_mean_size": 3.6, "mean_absolute_difference_in_changes_between_members_as_percent_of_their_mean_size": 3.5}, "ωB97M-V in C-PCM against ωB97M-V": {"on_each_member's_sign": {"agree": 4, "disagree": 0}, "on_each_pair's_order": {"agree": 6, "disagree": 0}, "mean_difference": 2.83, "mean_absolute_difference_as_percent_of_the_mean_size": 10.2, "mean_absolute_difference_in_changes_between_members_as_percent_of_their_mean_size": 35.0}}}, {"quantity": "the path's highest free energy above the separate reactants at 25 °C, in kJ/mol", "methods_and_checks": ["Each cluster is a free molecule, whose name gives the bond that breaks after a dash, or as atoms 1 and 2 of its SMILES, and one step's rate isn't a film's etch rate. The functionals' values are def2-TZVPD single points by PySCF 2.15.1, in SMD water unless another continuum is named, on B3LYP-D4's structures, which a learned potential proposed, and with B3LYP-D4's vibrations. Any CCSD(T) is Psi4 1.11's DLPNO, with MP2's correction to the basis limit and ωB97M-V's solvation. The separate reactants are the cluster alone, and the etchant with its waters, each at 1 mol/L but for water, which is pure. Every method's barrier is along the path whose top is the lowest found by ωB97M-V, though it may start from a minimum beside that path, and every method's highest free energy is on that same path, which needn't be the lowest by the other methods. These calculations missed their check against measurements. ωB97M-V's barriers are 13 kJ/mol (17%) off on average for molecules in water, and order 49 of 53 clearly different pairs rightly, but its differences are about as far off as the measured ones are large. Against films' etch rates it's 27 kJ/mol (30%) off for Si, Ge and their compounds, and 44 (54%) too low for metals' oxides. It orders only 24 of 35 clear pairs of films rightly, and wrongly makes nitride faster than silica in dilute HF, and Ge slower than Si in H₂O₂.", {"for": ["OH⁻", "H₃O⁺ (hydrolysis)", "water, helped by HF"], "about": "Water's own path also runs in such a bath, so a barrier above water's doesn't mean that this etchant slows the step."}], "members": [{"member": "water", "ωB97M-V": 93.8, "PBE0-D3(BJ)": 87.6, "r²SCAN-D4": 85.3, "LC-ωPBE-D3(BJ)": 96.0, "ωB97M-V in C-PCM": 99.8}, {"member": "OH⁻", "ωB97M-V": 142.7, "PBE0-D3(BJ)": 137.7, "r²SCAN-D4": 137.2, "LC-ωPBE-D3(BJ)": 145.8, "ωB97M-V in C-PCM": 156.3}, {"member": "H₃O⁺ (hydrolysis)", "ωB97M-V": 67.3, "PBE0-D3(BJ)": 57.6, "r²SCAN-D4": 60.1, "LC-ωPBE-D3(BJ)": 71.0, "ωB97M-V in C-PCM": 50.1}, {"member": "water, helped by HF", "ωB97M-V": 82.6, "PBE0-D3(BJ)": 79.0, "r²SCAN-D4": 76.9, "LC-ωPBE-D3(BJ)": 87.4, "ωB97M-V in C-PCM": 88.3}], "agreement": {"margin": 4.0, "all methods": {"on_each_member's_sign": {"agree": 4, "disagree": 0}, "on_each_pair's_order": {"agree": 6, "disagree": 0}}, "PBE0-D3(BJ) against ωB97M-V": {"on_each_member's_sign": {"agree": 4, "disagree": 0}, "on_each_pair's_order": {"agree": 6, "disagree": 0}, "mean_difference": -6.12, "mean_absolute_difference_as_percent_of_the_mean_size": 6.3, "mean_absolute_difference_in_changes_between_members_as_percent_of_their_mean_size": 8.2}, "r²SCAN-D4 against ωB97M-V": {"on_each_member's_sign": {"agree": 4, "disagree": 0}, "on_each_pair's_order": {"agree": 6, "disagree": 0}, "mean_difference": -6.72, "mean_absolute_difference_as_percent_of_the_mean_size": 7.0, "mean_absolute_difference_in_changes_between_members_as_percent_of_their_mean_size": 4.4}, "LC-ωPBE-D3(BJ) against ωB97M-V": {"on_each_member's_sign": {"agree": 4, "disagree": 0}, "on_each_pair's_order": {"agree": 6, "disagree": 0}, "mean_difference": 3.45, "mean_absolute_difference_as_percent_of_the_mean_size": 3.6, "mean_absolute_difference_in_changes_between_members_as_percent_of_their_mean_size": 3.5}, "ωB97M-V in C-PCM against ωB97M-V": {"on_each_member's_sign": {"agree": 4, "disagree": 0}, "on_each_pair's_order": {"agree": 6, "disagree": 0}, "mean_difference": 2.03, "mean_absolute_difference_as_percent_of_the_mean_size": 11.0, "mean_absolute_difference_in_changes_between_members_as_percent_of_their_mean_size": 39.0}}}]}